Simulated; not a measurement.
{"what": "One Ar atom of 50 eV hits fluorinated monoclinic HfO₂(-111), with 18.3 F per nm², along the normal, as an ion from a plasma would", "aimed_at": "a point 0.1 Å from the highest atom, which is F", "series": "Other records change one of the energy, the projectile, the angle, the aim and the surface.", "method": "Born–Oppenheimer dynamics on r²SCAN forces from plane-wave PAW DFT in VASP, at a cutoff of 400 eV, with the PAW files F_GW_new, Hf_sv_GW, O_GW_new and Ar_GW, the Γ point, Gaussian smearing of 0.08 eV and no dipole correction. Our script moved the atoms by velocity Verlet, with a varying time step. The slab was relaxed in r²SCAN, to forces of 0.04 eV/Å, and starts at rest, with no thermal or zero-point motion. The Ar arrives as a neutral atom with 50 eV far from the surface, and stands for an ion that has been neutralised on its way in. The atoms at the slab's back are on weak springs, with friction and a mass of at least 16 daltons, so that they take up the shock as a deep solid would. Atoms over 4.6 Å to the side of the first contact have a weaker friction, which takes up what would have spread sideways, unless the projectile has touched them or they're off their sites. Spin-polarised states are tried as atoms come loose. They're also tried every 70 steps while a bond is broken. From 316 fs on, up to 32 more trials come every four steps while a recoil of B, C, N, O, S, Se, Mo or W that has been torn from its bonds has no moment, or has come back with a high spin (when a lower one is tried), and up to 20 of them every ten steps while a bond is broken and there's no spin. A torn recoil counts as loose. If a trial's state is lower, and the atom or group that gains the moment is loose, that gets the difference back as motion, having been pulled back by too high a state. Otherwise the difference is lost. Whatever comes clear of the slab is taken out of the cell, and its energy is corrected for the rest of its way by calculating it and the slab apart. The run ends 60 fs after the last atom had 1 eV or was on its way out, or at a limit of time or steps. It goes on for up to 510 fs after the hardest collision while a halogen, or a projectile heavier than He, is driven in and most of the energy is potential, since it may then rebound. If a bond has changed, an atom other than H is over 2 Å from its place, or the slab has gained or lost an atom, it's then relaxed with its back held, which is a sudden quench.", "surface": "The slab was cut from the bulk crystal, with 3 trilayers, of which the lowest is held. Some of the top layer's O were each exchanged for two F, at places that were sought with the learned potential PET-MAD and ranked in r²SCAN+rVV10. That layer is an oxyfluoride, with about a quarter of the F below the surface. Its back has the same ending, which is held too. The cell is Hf₃₆O₄₈F₄₈, over 131 Å², and 10.8 Å thick. Here only 45 atoms count as its back, and the rest are free.", "known_errors": "This is one trajectory, and no yield or mean. The first collision changes smoothly with the aim and the energy, but what leaves and what damage stays can change wholly with a shift of a few tenths of an Å, as a real surface's vibrations would bring. The surface is undamaged, where one under a plasma is soon disordered. The electrons stay in their ground state, so an ion's neutralisation energy and any heating of the electrons are left out. Along the part of its path that lies no more than 1 Å outside the slab, Lindhard and Scharff's formula puts the projectile's loss to them at 0.2 eV (under 1% of its energy), which is only a rough guide for so slow an atom, and ignores the slab's gap, which should lessen it. The usual cells' sizes and frictions were tested with the learned potential NEP89 and a ZBL repulsion, on 780 impacts of Ar at 25 to 75 eV on 13 surfaces, against cells of about 800 to 1,500 atoms, which for the amorphous ones were wider but no deeper. The projectile's fate was the same in 97%, and the energy that it kept differed by a mean 0.4% of the impact's. Where either cell lost an atom off its top, both lost as many in about 70%. The counts of broken bonds differed by 28% of their mean. This sort of impact hasn't been checked against measurements.", "depths": "Depths count down from the host's top, which is the highest atom of its own elements in the slab at rest, outside any loose molecule, and are negative above that. Bonds are judged by distance.", "first_atoms_near_the_line_of_flight_in_r²SCAN": [{"atom": "F", "depth_Å": -1.78, "off_the_line_by_Å": 0.08, "bonded_to": "1 Hf", "its_shortest_bond_Å": 1.88, "Bader_charge_e": -0.63}, {"atom": "Hf", "depth_Å": 0.0, "off_the_line_by_Å": 0.69, "bonded_to": "3 O and 5 F", "its_shortest_bond_Å": 1.88, "Bader_charge_e": 2.75}, {"atom": "F", "depth_Å": 0.73, "off_the_line_by_Å": 1.37, "bonded_to": "3 Hf", "its_shortest_bond_Å": 2.18, "Bader_charge_e": -0.79}, {"atom": "O", "depth_Å": 1.71, "off_the_line_by_Å": 1.51, "bonded_to": "3 Hf", "its_shortest_bond_Å": 2.05, "Bader_charge_e": -1.29}], "the_trajectory_in_r²SCAN": {"fs": 529, "steps": 242, "the_projectile's_greatest_depth_Å": -2.34, "its_closest_approaches_Å": {"F": 1.3, "Hf": 2.59}, "falls_to_a_lower_electronic_state": ["0.31 eV at 59 fs, of which 0.15 went back into motion"], "what_came_clear": [{"what": "F", "through": "the top", "clear_after_fs": 81, "from_depths_Å": [-1.0], "kinetic_energy_far_away_eV": 19.17, "degrees_from_the_normal": 55, "cost_of_the_rest_of_its_way_when_taken_out_eV": 0.52}, {"what": "Ar", "through": "the top", "clear_after_fs": 199, "kinetic_energy_far_away_eV": 0.17, "degrees_from_the_normal": 30, "turned_by_degrees": 150, "cost_of_the_rest_of_its_way_when_taken_out_eV": 0.02}], "greatest_kinetic_energy_of_one_of_the_slab's_atoms_eV": {"O": {"in_the_trajectory": 1.77, "from_a_head-on_collision_of_two_free_atoms": 40.84}, "Hf": {"in_the_trajectory": 10.13, "from_a_head-on_collision_of_two_free_atoms": 29.89}, "F": {"in_the_trajectory": 28.96, "from_a_head-on_collision_of_two_free_atoms": 43.68}}, "where_the_energy_is_at_the_end_eV": {"the_motion_of_all_that_left": 19.35, "the_motion_of_all_that_stayed": 4.01, "potential_energy": 12.81, "taken_up_by_friction": 14.03, "lost_in_changes_of_electronic_state": 0.15, "lost_by_the_total's_error": -0.35}, "some_steps": {"columns": ["fs", "the projectile's depth, Å", "its kinetic energy, eV", "its nearest atom, Å", "the slab's kinetic energy, eV", "the potential energy, eV"], "rows": [[0.8, -5.0, 50.0, "F 3.22", 0.0, 0.0], [5.0, -4.35, 49.85, "F 2.57", 0.0, 0.15], [9.2, -3.7, 47.79, "F 1.93", 0.04, 2.14], [13.7, -3.06, 33.65, "F 1.40", 2.52, 13.83], [17.1, -2.69, 15.92, "F 1.30", 11.22, 22.82], [22.4, -2.4, 1.7, "F 1.54", 22.17, 26.26], [63.2, -2.46, 0.13, "F 2.72", 32.36, 17.18], [104.9, -2.75, 0.2, "F 2.93", 9.32, 20.33], [145.1, -3.11, 0.21, "F 3.23", 9.09, 18.79], [187.1, -3.48, 0.2, "F 3.54", 7.84, 18.32], [229.1, null, null, null, 7.73, 17.42], [523.1, null, null, null, 4.19, 12.75]]}}, "the_hardest_collision": {"about": "The step with the greatest force on the projectile, before anything had left. Its potential energy counts from the slab at rest and the projectile far away, and is a single point in each method on r²SCAN's structures.", "fs": 17.1, "depth_Å": -2.69, "nearest_atom": "F", "distance_Å": 1.3, "r²SCAN_force_eV_per_Å": 54.3, "the_projectile's_kinetic_energy_eV": 15.92, "potential_energy_eV": {"r²SCAN": 22.82, "r²SCAN+rVV10": 22.67, "PBEsol": 21.91, "RPBE": 23.22}, "the_methods'_spread": "1.31 eV, which is 3% of the impact's energy", "potential_energy_in_tests_eV": {"r²SCAN with a cutoff of 600 eV": 22.61}}, "afterwards": {"about": "The slab was relaxed in r²SCAN to forces of 0.06 eV/Å, which can leave a few tenths of an eV of strain. The lasting energy is that of this slab, and of each atom or group that was taken out, relaxed and at rest, over the untouched slab's and the free projectile's. The other methods' are single points on r²SCAN's structures.", "lasting_energy_eV (negative is downhill)": {"r²SCAN": 7.86, "r²SCAN+rVV10": 7.97, "PBEsol": 7.97, "RPBE": 7.3}, "methods_on_its_sign": "they agree", "starting_places_with_no_like_atom_within_1_Å": "1 O and 6 F", "net_moment_before_and_after_μB": [0.0, 1.0], "the_furthest_moves_of_over_1_Å": ["F from -0.07 -0.04 1.78 to 0.93 1.25 -0.25", "F from 0.90 1.03 -0.73 to 1.16 -0.15 -2.16", "F from -3.48 -3.10 1.19 to -2.96 -2.64 2.32", "F from 1.18 -3.81 -1.08 to 1.58 -3.88 0.14", "F from 5.54 -3.72 1.78 to 6.67 -3.35 1.34", "F from 0.50 -4.69 0.96 to -0.50 -4.30 1.45", "O from 0.74 -1.31 -1.71 to 0.61 -2.46 -1.53"]}, "starting_structure": {"about": "36 atoms at and beneath the first contact, relaxed in r²SCAN. All places are in Cartesian Å, with x and y from the aim, and z from the host's top. The line of flight crosses x = y = 0 at z = 1.78.", "cell": [[11.87, 0.0, 0.0], [-4.945, 11.033, 0.0], [0.0, 0.0, 24.8]], "r²SCAN_gap_on_these_k-points_eV": 5.22, "atoms": ["F -0.07 -0.04 1.78", "F 2.78 0.57 1.19", "F -3.48 -3.10 1.19", "F 1.16 2.67 0.96", "F 0.50 -4.69 0.96", "F -2.52 -0.50 0.89", "F 1.35 -1.73 0.64", "F -4.25 1.95 0.64", "F -1.35 1.63 0.33", "F 4.25 -2.04 0.33", "Hf -0.41 -0.56 0.00", "O -1.24 -2.39 -0.09", "Hf 2.93 1.73 -0.30", "Hf -3.33 -1.95 -0.29", "Hf -0.16 3.09 -0.48", "Hf -0.82 -4.26 -0.48", "F 0.90 1.03 -0.73", "Hf 2.49 -2.10 -0.98", "Hf -3.12 1.58 -0.98", "F 1.18 -3.81 -1.08", "F 1.84 3.54 -1.08", "F -4.43 -0.13 -1.09", "O 3.37 -0.24 -1.21", "O -2.23 3.44 -1.21", "O -1.97 -0.15 -1.43", "O 0.74 -1.31 -1.71", "O -0.16 2.68 -2.42", "O 2.65 1.72 -2.73", "O -3.62 -1.96 -2.73", "O -2.83 1.67 -3.07", "O 2.78 -2.01 -3.08", "Hf -2.33 -0.39 -3.55", "O -1.23 -2.18 -3.54", "Hf 0.72 -1.55 -3.77", "O -0.39 0.24 -3.78", "Hf 0.91 1.79 -3.97"]}, "run_times": ["r²SCAN relaxation in VASP (132 atoms): 1,731 s on 32 vCPUs (AMD EPYC).", "single points of a free atom or molecule in VASP, in several spin states (r²SCAN), 3 runs (1 atoms): 32 to 80 s each on 16 vCPUs (AMD EPYC, Intel Xeon).", "a leg of a r²SCAN trajectory in VASP, 15 runs (133 atoms): 5,699 to 10,833 s each on 32 vCPUs (AMD EPYC, Intel Xeon).", "single points in VASP (r²SCAN, r²SCAN+rVV10, PBEsol, RPBE), 3 runs (131 to 133 atoms): 383 to 1,040 s each on 32 vCPUs (AMD EPYC).", "single points of a free atom or molecule in VASP, in several spin states (r²SCAN, r²SCAN+rVV10, PBEsol, RPBE), 2 runs (1 atoms): 54 to 267 s each on 16 vCPUs (AMD EPYC).", "r²SCAN relaxation in VASP, after an impact (131 atoms): 4,540 s on 32 vCPUs (AMD EPYC).", "r²SCAN single point in VASP, with Bader's charges by critic2 (132 atoms): 262 s on 32 vCPUs (AMD EPYC).", "single point in VASP (r²SCAN), 2 runs (132 to 133 atoms): 528 to 616 s each on 32 vCPUs (AMD EPYC)."]}